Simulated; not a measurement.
{"material": "Fm-3m ZrN(100) on R-3c FeBO₃(10-14)", "family": "metals on semiconductors and insulators", "design": {"substrate": "FeBO3", "film": "ZrN", "fit": 1}, "method": "One abrupt interface between two stoichiometric slabs in vacuum, at 0 K, with the film strained to the substrate. Indices are on the axes of each space group's standard setting. Each crystal was relaxed beforehand in r²SCAN+rVV10 in VASP. The learned potential PET-MAD ranked its faces and endings, and with D3 chose the arrangement, and but for magnetic metals and some other magnets set the film's thinning and inner displacements and each slab's far face, which DFT holds as they are. r²SCAN+rVV10 in our DFT code (PAW, 480 eV, dipole correction) relaxed up to 6 Å on each side of the interface, and the same atoms of each slab alone, for up to three pairs of endings. The values are those of the pair with the highest work of separation less the cost of its two cuts, which is the potential's less what the bare slabs gain in DFT. Band edges are those of the unstrained bulk crystals in HSE06, plus any spin–orbit shift from r²SCAN in VASP, lined up by the atoms' potentials in each slab's middle, and followed to the interface along any field there.", "check_against_measurements": {"summary": "The barriers were compared with published measurements on 249 pairs, whatever face was measured and with a pair's two barriers related by its measured gap, and were 0.45 eV off for electrons and 0.53 for holes (root mean square), with the largest misses on wide gaps. Their differences between two substrates under one metal beat predicting none, though for electrons only narrowly without the gaps of over 5 eV, but those between two metals on one substrate didn't: they were 0.44 eV off against 0.38, though 70% of those measured at 0.2 eV or more had the right sign. The works were compared with those of 62 pairs, mostly from liquid drops on ceramics or glass and then raised by 28% (the median by which the solid metals' calculated surface energies exceed their liquids' measured surface tensions), and were 0.76 J/m² too high on average, most of all on nitrides, SiC and diamond, and their differences were worse than predicting none (1.04 against 0.54 J/m²). The dipole is unchecked. Where two metals' barriers were calculated to differ by 0.65 eV or more, the measured difference was typically a third of that, so a ranking of metals is the calculation's, and may not hold in real contacts. The 25 electron barriers that were calculated at 0.6 eV or less, with 1.5 eV or more for holes, were 0.5 eV too low on average. About a fifth of the library was added after this comparison: most of its magnets, ordered alloys and semimetals, every crystal of over 24 atoms, and those with Pr, Nd or a noble gas. Eleven electron barriers with those metals, seven of them Cr's, were then 0.77 eV off, or 0.43 without Cr on BN, which was 2.2 eV too low. Three more were stopped unfinished.", "properties": {"electron barrier": {"bar": "missed, with an error in a change of substrate of 0.63 eV, against a bar of 0.40 and 1.31 for predicting no change", "least_change_taken_as_resolved": "0.65 eV"}, "hole barrier": {"bar": "missed, with an error in a change of substrate of 0.80 eV, against a bar of 0.40 and 1.71 for predicting no change", "least_change_taken_as_resolved": "0.8 eV"}}, "failed": {"a barrier's change between two metals on one substrate": "an error of 0.44 eV, against a bar of 0.40 and 0.38 for predicting no change", "work of separation": "an error in a change of 1.04 J/m², against a bar of 0.45 and 0.54 for predicting no change"}}, "known_limit": "Against measurements of liquid metals on crystals with a gap, this method's works of separation did worse than predicting no change. They are those of ideal, clean faces, and can be many times the measured ones, above all on diamond, SiC and nitrides. Our DFT code often warns that a k-mesh, which is shifted off Γ, lacks the crystal's symmetry. For 107 bulk crystals with that warning, the HSE06 gaps were within 0.1 eV of VASP's. Its effect on the slabs is untested.", "warnings": ["HSE06 can miss a magnet's gap by over 1 eV. It makes those of iron(III)'s and chromium(III)'s oxides too wide, and those of manganese(II)'s compounds too narrow.", "Nothing tests how far the two crystals would react in time, or whether this interface could be grown. Other faces, endings or oxygen contents can give very different values."], "caution": "Some of these results are doubtful; see the notes after them.", "substrate": {"formula": "FeBO3", "space_group": "R-3c", "lattice_lengths_A": [4.614, 4.614, 14.378], "face": "(10-14)", "cells_in_the_ending": 1, "outer_planes_before_relaxing": "O₂, Fe₂B₂O₂ at 0.8 Å, O₂ at 1.6 Å, O₂ at 2.7 Å", "on_the_relaxed_bare_face": "each element's outermost atom lies at a depth of 0.0 Å for O, 0.7 Å for B and 0.9 Å for Fe", "space_group_note": "The group is that without the spins. The cell was relaxed in a magnetic order of lower symmetry.", "hse06_gap_eV": 3.73, "r2scan_rvv10_gap_without_spin_orbit_coupling_eV": 1.78, "spin_orbit_coupling_included": false, "bare_ionisation_energy_eV": 8.47, "bare_electron_affinity_eV": 4.74}, "film": {"formula": "ZrN", "space_group": "Fm-3m", "lattice_lengths_A": [4.58, 4.58, 4.58], "face": "(100)", "cells_in_the_ending": 1, "outer_planes_before_relaxing": "ZrN, ZrN at 2.3 Å", "on_the_relaxed_bare_face": "each element's outermost atom lies at a depth of 0.0 Å for N and 0.2 Å for Zr", "note": "The lattice lengths are the unstrained crystal's, and the bare levels the strained film's.", "bare_work_function_eV": 2.26}, "fit": "6 cells of ZrN(100) on 2 of FeBO₃(10-14), with [001] along [1-210], in 66.1 Å² and 212 atoms; the film is strained by +4.3% and +0.7% in the plane and −0.6% along its normal", "values": {"electron_barrier_eV": 1.02, "hole_barrier_eV": 2.71, "work_of_separation_J_per_m2": 2.33, "shortest_distance_across_A": 2.04, "interface_dipole_eV": -3.51}, "standard_errors": {}, "definitions": {"electron_barrier_eV": "The substrate's conduction edge less the Fermi level.", "hole_barrier_eV": "The Fermi level less the substrate's valence edge.", "work_of_separation_J_per_m2": "The energy to part the interface into two relaxed slabs, with the film still strained.", "shortest_distance_across_A": "The shortest distance between an atom of the substrate and one of the film.", "interface_dipole_eV": "How far joining raises the film's levels against the substrate's, from where a common vacuum level puts them."}, "search": ["the learned potential PET-MAD, with D3's dispersion, relaxed 32 placings, and has a work of separation of 1.70 J/m² for this one", "FeBO₃ ends, before relaxing and in one cell of its face, in O₂, Fe₂B₂O₂ at 0.8 Å, O₂ at 1.6 Å, O₂ at 2.7 Å", "ZrN ends, before relaxing and in one cell of its face, in ZrN, ZrN at 2.3 Å", "the potential has no spin, and was given Ga in place of Fe"], "other_endings": [], "bonding": "shortest distance across 2.04 Å (Zr–O, the film's atom first); contacts within 1.17 times their covalent radii and 0.7 Å of both atoms' shortest: Zr–O 9.1 per nm² at 2.04–2.20 Å", "magnetism": ["bulk FeBO₃ is antiferromagnetic, with 4.1 µB on Fe, which came lowest from 6 collinear starts in VASP's r²SCAN before it was relaxed, by 56 meV for each magnetic atom; longer and non-collinear orders weren't tried, and the real crystal's may differ", "in our DFT code's spheres, which differ from VASP's, its magnetic atoms nearest the interface have 3.2 to 3.6 µB on Fe, against 3.8 µB on Fe at the bare face; inside the slab they have 3.9 µB on Fe", "FeBO₃'s cells are counted as magnetic ones, and its slab's moments needn't cancel", "with spins started as in the bulk, the joined cell has 0.4 µB, and its parts 0.0"], "moments_of_the_structures_atoms_bohr_magnetons": [-0.13, 0.13, 3.74, -3.74, 0.0, -0.0, -0.01, 0.01, 0.02, -0.02, 0.03, -0.03, 3.88, -3.88, -0.0, 0.0, -0.0, 0.0, 0.0, -0.0, -0.0, 0.0, 3.89, -3.89, 0.0, -0.0, 0.0, -0.0, 0.0, 0.0, -0.0, 0.0, 3.93, -3.92, -0.0, 0.0, 0.0, -0.0, 0.0, -0.0, -0.0, 0.0, 3.93, -3.92, -0.0, 0.0, 0.0, -0.0, 0.0, 0.01, 0.01, 0.01, 3.87, -3.79, 0.0, 0.0, 0.02, -0.0, -0.0, 0.01, 0.03, 0.03, 3.24, -3.24, 0.0, 0.0, 0.02, 0.02, -0.03, -0.02, -0.13, 0.13, 3.74, -3.74, 0.0, -0.0, -0.01, 0.01, 0.02, -0.02, 0.03, -0.03, 3.88, -3.88, -0.0, 0.0, -0.0, 0.0, 0.0, -0.0, -0.0, 0.0, 3.89, -3.89, 0.0, -0.0, 0.0, -0.0, 0.0, -0.0, -0.0, 0.0, 3.93, -3.93, -0.0, 0.0, -0.0, 0.0, 0.0, 0.0, -0.0, 0.0, 3.91, -3.9, 0.0, -0.0, -0.0, 0.0, 0.0, -0.01, 0.0, -0.0, 3.85, -3.88, 0.0, -0.0, 0.01, -0.01, 0.0, 0.01, -0.0, -0.01, 3.55, -3.31, -0.0, 0.0, 0.01, 0.0, -0.0, 0.03, -0.0, 0.0, 0.0, -0.0, -0.0, -0.0, -0.0, 0.0, 0.0, -0.0, -0.0, -0.0, -0.0, 0.0, 0.0, -0.0, -0.0, 0.0, -0.0, -0.0, -0.0, -0.0, -0.0, -0.01, -0.0, 0.0, -0.0, -0.0, -0.0, 0.0, -0.0, 0.0, 0.0, -0.0, -0.0, -0.0, 0.0, -0.0, 0.0, 0.0, -0.0, -0.0, 0.0, -0.0, 0.0, -0.0, -0.0, 0.0, 0.0, 0.0, -0.0, 0.0, 0.0, 0.0, 0.0, -0.0, -0.0, 0.0, -0.0, 0.0, -0.0, -0.0, -0.0, -0.0, -0.0, 0.0, -0.0, 0.0, 0.0, -0.0, 0.0, -0.0], "structure": {"cell_A": [[4.614, 0.0, 0.0], [0.0, 14.332, 0.0], [0.0, 0.0, 44.8]], "symbols": "O O Fe Fe B B O O O O O O Fe Fe B B O O O O O O Fe Fe B B O O O O O O Fe Fe B B O O O O O O Fe Fe B B O O O O O O Fe Fe B B O O O O O O Fe Fe B B O O O O O O Fe Fe B B O O O O O O Fe Fe B B O O O O O O Fe Fe B B O O O O O O Fe Fe B B O O O O O O Fe Fe B B O O O O O O Fe Fe B B O O O O O O Fe Fe B B O O O O Zr N Zr N Zr N Zr N Zr N Zr N Zr N Zr N Zr N Zr N Zr N Zr N Zr N Zr N Zr N Zr N Zr N Zr N Zr N Zr N Zr N Zr N Zr N Zr N Zr N Zr N Zr N Zr N Zr N Zr N Zr N Zr N Zr N Zr N Zr N Zr N", "substrate_atoms": 140, "positions_from_the_learned_potential_A": [[1.5, 4.49, 6.81], [3.11, 0.9, 6.81], [4.53, 0.07, 7.69], [0.09, 3.65, 7.69], [2.39, 1.81, 7.48], [2.23, 5.39, 7.48], [0.98, 1.83, 7.45], [3.63, 5.41, 7.45], [3.05, 2.76, 8.31], [1.57, 6.35, 8.31], [3.91, 0.35, 9.49], [0.71, 3.93, 9.49], [2.33, 3.04, 10.19], [2.28, 6.63, 10.19], [4.61, 4.84, 10.24], [0.0, 1.26, 10.24], [3.24, 4.85, 10.19], [1.38, 1.27, 10.19], [0.69, 5.75, 11.01], [3.92, 2.17, 11.01], [1.62, 3.35, 12.04], [3.0, 6.94, 12.04], [0.0, 6.03, 12.83], [0.0, 2.45, 12.83], [2.31, 0.66, 12.83], [2.31, 4.24, 12.83], [0.93, 0.66, 12.83], [3.69, 4.24, 12.83], [3.0, 1.55, 13.63], [1.62, 5.13, 13.63], [3.92, 6.32, 14.71], [0.69, 2.74, 14.71], [2.31, 1.84, 15.51], [2.31, 5.42, 15.51], [0.0, 3.63, 15.51], [0.0, 0.05, 15.51], [3.24, 3.63, 15.51], [1.38, 0.05, 15.51], [0.69, 4.52, 16.31], [3.92, 0.93, 16.31], [1.62, 2.13, 17.38], [3.0, 5.71, 17.38], [0.0, 4.81, 18.18], [0.0, 1.23, 18.18], [2.31, 6.6, 18.18], [2.31, 3.02, 18.18], [0.93, 6.6, 18.18], [3.69, 3.02, 18.18], [3.0, 0.32, 18.98], [1.62, 3.9, 18.98], [3.92, 5.1, 20.07], [0.67, 1.56, 20.07], [2.29, 0.67, 20.77], [2.31, 4.22, 20.83], [0.02, 2.46, 20.88], [0.01, 6.0, 20.81], [3.25, 2.45, 20.97], [1.38, 6.01, 20.9], [0.72, 3.39, 21.65], [3.93, 6.95, 21.57], [1.51, 0.82, 22.51], [3.02, 4.72, 22.82], [0.03, 3.76, 23.54], [4.48, 14.17, 23.45], [2.48, 5.68, 23.64], [2.05, 0.97, 23.74], [1.11, 5.75, 23.87], [3.32, 1.33, 24.06], [3.27, 6.62, 24.32], [1.14, 0.51, 24.68], [1.5, 11.65, 6.81], [3.11, 8.07, 6.81], [4.53, 7.23, 7.69], [0.09, 10.82, 7.69], [2.39, 8.98, 7.48], [2.23, 12.56, 7.48], [0.98, 9.0, 7.45], [3.63, 12.58, 7.45], [3.05, 9.93, 8.31], [1.57, 13.51, 8.31], [3.91, 7.51, 9.49], [0.71, 11.09, 9.49], [2.33, 10.21, 10.19], [2.28, 13.79, 10.19], [4.61, 12.01, 10.24], [0.0, 8.43, 10.24], [3.24, 12.02, 10.19], [1.38, 8.43, 10.19], [0.69, 12.91, 11.01], [3.92, 9.33, 11.01], [1.62, 10.52, 12.04], [3.0, 14.1, 12.04], [0.0, 13.2, 12.83], [0.0, 9.62, 12.83], [2.31, 7.82, 12.83], [2.31, 11.41, 12.83], [0.93, 7.82, 12.83], [3.69, 11.41, 12.83], [3.0, 8.71, 13.63], [1.62, 12.3, 13.63], [3.92, 13.49, 14.71], [0.69, 9.91, 14.71], [2.31, 9.0, 15.51], [2.31, 12.59, 15.51], [0.0, 10.8, 15.51], [0.0, 7.21, 15.51], [3.24, 10.8, 15.51], [1.38, 7.21, 15.51], [0.69, 11.68, 16.31], [3.92, 8.1, 16.31], [1.62, 9.3, 17.38], [3.0, 12.88, 17.38], [-0.0, 11.97, 18.18], [0.0, 8.39, 18.18], [2.31, 13.77, 18.18], [2.31, 10.18, 18.18], [0.93, 13.77, 18.18], [3.69, 10.18, 18.18], [3.0, 7.49, 18.98], [1.62, 11.07, 18.98], [3.92, 12.26, 20.02], [0.69, 8.64, 20.0], [2.31, 7.81, 20.73], [2.31, 11.4, 20.71], [4.61, 9.56, 20.73], [4.61, 13.14, 20.82], [3.24, 9.56, 20.8], [1.36, 13.14, 20.83], [0.72, 10.45, 21.5], [3.86, 13.97, 21.66], [1.66, 8.16, 22.66], [2.98, 11.51, 22.59], [0.05, 10.74, 23.2], [0.06, 7.3, 23.26], [2.34, 12.28, 23.53], [2.3, 9.04, 23.51], [0.96, 12.4, 23.5], [3.69, 9.09, 23.54], [3.18, 12.87, 24.44], [1.49, 9.85, 24.29], [1.17, 2.52, 37.82], [1.17, 0.13, 37.99], [3.47, 2.52, 35.65], [1.17, 2.52, 35.69], [1.17, 2.52, 33.39], [1.17, 4.91, 33.39], [3.47, 2.52, 31.12], [1.17, 2.52, 31.12], [1.18, 2.56, 28.83], [3.49, 2.52, 28.71], [3.52, 2.43, 26.44], [1.22, 2.5, 26.67], [1.17, 7.3, 37.82], [1.17, 4.91, 37.99], [3.47, 7.3, 35.65], [1.17, 7.3, 35.69], [1.17, 7.3, 33.39], [1.17, 9.69, 33.39], [3.47, 7.3, 31.12], [1.17, 7.3, 31.12], [1.14, 7.31, 28.81], [3.45, 7.29, 28.75], [3.43, 7.23, 26.53], [1.12, 7.3, 26.54], [3.47, 4.91, 37.82], [3.47, 2.52, 37.99], [1.17, 4.91, 35.65], [3.47, 4.91, 35.69], [3.47, 4.91, 33.39], [3.47, 7.3, 33.39], [1.17, 4.91, 31.12], [3.47, 4.91, 31.12], [3.46, 4.9, 28.81], [1.15, 4.91, 28.72], [1.11, 4.9, 26.52], [3.42, 4.9, 26.6], [1.17, 12.08, 37.82], [1.17, 9.69, 37.99], [3.47, 12.08, 35.65], [1.17, 12.08, 35.69], [1.17, 12.08, 33.39], [1.17, 0.14, 33.39], [3.47, 12.08, 31.12], [1.17, 12.08, 31.12], [1.16, 12.05, 28.86], [3.47, 12.08, 28.79], [3.46, 12.16, 26.57], [1.14, 12.09, 26.6], [3.47, 9.69, 37.82], [3.47, 7.3, 37.99], [1.17, 9.69, 35.65], [3.47, 9.69, 35.69], [3.47, 9.69, 33.39], [3.47, 12.08, 33.39], [1.17, 9.69, 31.12], [3.47, 9.69, 31.12], [3.47, 9.68, 28.81], [1.16, 9.68, 28.77], [1.17, 9.73, 26.53], [3.49, 9.72, 26.56], [3.47, 0.13, 37.82], [3.47, 12.08, 37.99], [1.17, 0.14, 35.65], [3.47, 0.13, 35.69], [3.47, 0.14, 33.39], [3.47, 2.52, 33.39], [1.17, 0.14, 31.12], [3.47, 0.14, 31.12], [3.49, 0.14, 28.9], [1.18, 0.14, 28.88], [1.19, 0.11, 26.69], [3.51, 0.15, 26.72]], "relaxed_positions_A": [[1.5, 4.49, 6.81], [3.11, 0.9, 6.81], [4.53, 0.07, 7.69], [0.09, 3.65, 7.69], [2.39, 1.81, 7.48], [2.23, 5.39, 7.48], [0.98, 1.83, 7.45], [3.63, 5.41, 7.45], [3.05, 2.76, 8.31], [1.57, 6.35, 8.31], [3.91, 0.35, 9.49], [0.71, 3.93, 9.49], [2.33, 3.04, 10.19], [2.28, 6.63, 10.19], [4.61, 4.84, 10.24], [0.0, 1.26, 10.24], [3.24, 4.85, 10.19], [1.38, 1.27, 10.19], [0.69, 5.75, 11.01], [3.92, 2.17, 11.01], [1.62, 3.35, 12.04], [3.0, 6.94, 12.04], [0.0, 6.03, 12.83], [0.0, 2.45, 12.83], [2.31, 0.66, 12.83], [2.31, 4.24, 12.83], [0.93, 0.66, 12.83], [3.69, 4.24, 12.83], [3.0, 1.55, 13.63], [1.62, 5.13, 13.63], [3.92, 6.32, 14.71], [0.69, 2.74, 14.71], [2.31, 1.84, 15.51], [2.31, 5.42, 15.51], [0.0, 3.63, 15.51], [0.0, 0.05, 15.51], [3.24, 3.63, 15.51], [1.38, 0.05, 15.51], [0.69, 4.52, 16.31], [3.92, 0.93, 16.31], [1.62, 2.13, 17.38], [3.0, 5.71, 17.38], [0.0, 4.81, 18.18], [0.0, 1.23, 18.18], [2.31, 6.6, 18.18], [2.31, 3.02, 18.18], [0.93, 6.6, 18.18], [3.69, 3.02, 18.18], [3.0, 0.32, 18.98], [1.62, 3.9, 18.98], [3.95, 5.07, 20.08], [0.71, 1.56, 20.1], [2.35, 0.65, 20.85], [2.3, 4.22, 20.89], [0.05, 2.43, 20.92], [-0.02, 5.98, 20.86], [3.3, 2.45, 20.98], [1.35, 5.98, 20.97], [0.77, 3.26, 21.78], [3.88, 6.89, 21.6], [1.86, 0.92, 22.71], [2.94, 4.68, 22.98], [-0.21, 3.53, 23.44], [4.77, 14.05, 23.4], [2.37, 5.37, 24.0], [2.12, 1.29, 23.99], [1.14, 4.97, 24.53], [3.09, 2.15, 24.51], [3.07, 6.43, 24.62], [1.18, 0.71, 24.86], [1.5, 11.65, 6.81], [3.11, 8.07, 6.81], [4.53, 7.23, 7.69], [0.09, 10.82, 7.69], [2.39, 8.98, 7.48], [2.23, 12.56, 7.48], [0.98, 9.0, 7.45], [3.63, 12.58, 7.45], [3.05, 9.93, 8.31], [1.57, 13.51, 8.31], [3.91, 7.51, 9.49], [0.71, 11.09, 9.49], [2.33, 10.21, 10.19], [2.28, 13.79, 10.19], [4.61, 12.01, 10.24], [0.0, 8.43, 10.24], [3.24, 12.02, 10.19], [1.38, 8.43, 10.19], [0.69, 12.91, 11.01], [3.92, 9.33, 11.01], [1.62, 10.52, 12.04], [3.0, 14.1, 12.04], [0.0, 13.2, 12.83], [0.0, 9.62, 12.83], [2.31, 7.82, 12.83], [2.31, 11.41, 12.83], [0.93, 7.82, 12.83], [3.69, 11.41, 12.83], [3.0, 8.71, 13.63], [1.62, 12.3, 13.63], [3.92, 13.49, 14.71], [0.69, 9.91, 14.71], [2.31, 9.0, 15.51], [2.31, 12.59, 15.51], [0.0, 10.8, 15.51], [0.0, 7.21, 15.51], [3.24, 10.8, 15.51], [1.38, 7.21, 15.51], [0.69, 11.68, 16.31], [3.92, 8.1, 16.31], [1.62, 9.3, 17.38], [3.0, 12.88, 17.38], [0.0, 11.97, 18.18], [0.0, 8.39, 18.18], [2.31, 13.77, 18.18], [2.31, 10.18, 18.18], [0.93, 13.77, 18.18], [3.69, 10.18, 18.18], [3.0, 7.49, 18.98], [1.62, 11.07, 18.98], [3.94, 12.27, 20.05], [0.7, 8.67, 20.03], [2.29, 7.79, 20.85], [2.3, 11.37, 20.8], [4.61, 9.55, 20.81], [4.63, 13.15, 20.85], [3.24, 9.55, 20.88], [1.39, 13.16, 20.89], [0.71, 10.42, 21.6], [3.94, 14.03, 21.67], [1.54, 8.03, 22.85], [2.95, 11.57, 22.65], [-0.06, 10.68, 23.39], [-0.18, 7.29, 23.41], [2.34, 12.2, 23.69], [2.15, 8.92, 23.7], [0.99, 12.31, 23.71], [3.51, 9.05, 23.79], [3.16, 12.62, 24.71], [1.35, 9.65, 24.58], [1.01, 2.48, 38.0], [1.01, 0.09, 38.17], [3.31, 2.48, 35.83], [1.01, 2.48, 35.87], [1.01, 2.48, 33.57], [1.01, 4.87, 33.57], [3.31, 2.48, 31.29], [1.01, 2.48, 31.29], [1.0, 2.52, 29.05], [3.31, 2.48, 28.94], [3.31, 2.46, 26.67], [0.99, 2.56, 26.86], [1.01, 7.26, 38.0], [1.01, 4.87, 38.17], [3.31, 7.26, 35.83], [1.01, 7.26, 35.87], [1.01, 7.26, 33.57], [1.01, 9.65, 33.57], [3.31, 7.26, 31.29], [1.01, 7.26, 31.29], [0.99, 7.27, 29.01], [3.3, 7.25, 28.89], [3.29, 7.23, 26.65], [0.96, 7.28, 26.77], [3.31, 4.87, 38.0], [3.31, 2.48, 38.17], [1.0, 4.87, 35.83], [3.31, 4.87, 35.87], [3.31, 4.87, 33.57], [3.31, 7.26, 33.57], [1.01, 4.87, 31.29], [3.31, 4.87, 31.29], [3.31, 4.85, 29.03], [1.0, 4.88, 28.93], [0.98, 4.82, 26.68], [3.31, 4.77, 26.82], [1.01, 12.04, 38.0], [1.01, 9.65, 38.17], [3.31, 12.04, 35.83], [1.01, 12.04, 35.87], [1.01, 12.04, 33.57], [1.01, 0.09, 33.57], [3.31, 12.04, 31.29], [1.01, 12.04, 31.29], [1.0, 11.99, 29.06], [3.31, 12.03, 28.96], [3.32, 12.09, 26.69], [0.99, 12.05, 26.83], [3.31, 9.65, 38.0], [3.31, 7.26, 38.17], [1.0, 9.65, 35.83], [3.31, 9.65, 35.87], [3.31, 9.65, 33.57], [3.31, 12.04, 33.57], [1.01, 9.65, 31.29], [3.31, 9.65, 31.29], [3.32, 9.64, 29.03], [1.01, 9.64, 28.93], [1.0, 9.67, 26.65], [3.35, 9.65, 26.81], [3.31, 0.09, 38.0], [3.31, 12.04, 38.17], [1.0, 0.09, 35.83], [3.31, 0.09, 35.87], [3.31, 0.09, 33.57], [3.31, 2.48, 33.57], [1.01, 0.09, 31.29], [3.31, 0.09, 31.29], [3.32, 0.11, 29.07], [1.01, 0.09, 28.98], [1.01, 0.04, 26.78], [3.35, 0.1, 26.89]], "largest_force_eV_per_A": 0.822}, "notes_on_the_results": {"warnings": ["The joined cell has rearranged, moving an atom of O in FeBO₃ by 2.1 Å, and another search could end elsewhere.", "Relaxation hadn't settled in the joined cell (0.82 eV/Å)."]}, "run_times": ["structure search with the learned potential PET-MAD and D3 (212 atoms): 991 s on 16 vCPUs (AMD EPYC).", "r²SCAN+rVV10 potentials and edges of a bulk crystal in our DFT code (10 atoms): 12 s on 16 vCPUs (AMD EPYC).", "HSE06 band edges of a bulk crystal in our DFT code (10 atoms): 19 s on 16 vCPUs (AMD EPYC).", "r²SCAN+rVV10 relaxation of a slab in our DFT code, 5 runs (72 to 212 atoms): 139 to 4,222 s each on 16 vCPUs (AMD EPYC, Intel Xeon).", "r²SCAN+rVV10 single point of a slab in our DFT code (212 atoms): 671 s on 60 vCPUs (AMD EPYC).", "r²SCAN+rVV10 single point of a slab in our DFT code, 2 runs (72 to 140 atoms): 37 to 190 s each on 16 vCPUs (AMD EPYC)."]}